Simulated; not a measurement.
{"formula": "RbBeInF6", "space_group": "P2_1/m", "property": "effective masses", "method": {"name": "r²SCAN without spin–orbit coupling or phonons, as the bare bands' conductivity masses, averaged over each edge's carriers at 300 K", "program": "The DFT code and BoltzTraP2 26.3.1", "known_error": "We have no test on bands as narrow as its holes', whose masses depend strongly on the functional, and whose real carriers often hop as small polarons, while in our tests the electrons' masses of 12 semiconductors were 8% off HSE06's."}, "notes": ["A carrier's mass is the harmonic mean over directions.", "The distance to the next band is the least at one k-point, among the states within 0.1 eV of the edge.", "Coordinates of k are in the reciprocal axes of the conventional cell.", "The remaining notes are on the crystal's structure and ground state.", "The gap of a halide in r²SCAN is typically 25 to 35% too narrow, by our tests."], "values": {"electron_mass_mₑ": 0.73, "electron_masses_by_direction_mₑ": {"along b": 0.57, "at 13° from the normal to the ab plane": 0.8, "at 13° from a": 0.92}, "electron_density_of_states_mass_mₑ": 0.73, "effective_density_of_conduction_states_at_300_K_per_cm3": 1.6e+19, "conduction_bottom_at": "Γ", "distance_to_the_next_conduction_band_eV": 2.05, "hole_mass_mₑ": 14, "hole_masses_by_direction_mₑ": {"along b": 7.6, "at 8° from c": 16, "at 8° from the normal to the bc plane": 47}, "hole_density_of_states_mass_mₑ": 13, "effective_density_of_valence_states_at_300_K_per_cm3": 1.2e+21, "valence_top_at": "zone-boundary point k = (0, 0, 0.5)", "distance_to_the_next_valence_band_eV": 0.0}, "structure": {"cell": {"a": 6.433, "b": 5.632, "c": 6.956, "beta": 114.25}, "sites": [["Rb", "2e", 0.0793, 0.25, 0.2137], ["Be", "2e", 0.7652, 0.25, 0.5345], ["In", "2e", 0.3955, 0.25, 0.8251], ["F", "2e", 0.5664, 0.25, 0.6016], ["F", "2e", 0.9945, 0.25, 0.7335], ["F", "4f", 0.241, 0.5277, 0.6021], ["F", "4f", 0.3279, 0.0006, 0.032]], "relaxed_in": "r²SCAN", "starting_structure": "a guess, made by putting other elements into another crystal's structure, and relaxing or resizing it with learned potentials"}, "ground_state": {"method": "r²SCAN", "program": "dft", "energy_above_hull_meV_per_atom": 2, "magnetic_order": "none"}, "run_times": {"this_property": ["r²SCAN single point with band energies, 5 runs (18 atoms, 40 k-points): from 7 s (bands at 165 k-points) to 27 s (bands at 320 k-points) on 16 vCPUs, summing to 73 s.", "BoltzTraP2, band interpolation and Boltzmann transport (18 atoms, 12 bands, 498 irreducible k-points): 8 s on 4 vCPUs (Intel Xeon).", "Together these used 20 vCPU-minutes."]}}